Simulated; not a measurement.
{"subject": "Segregation of F to the (11-21)[1-100] symmetric tilt boundary of Ru (hcp)", "series": ["Guests at the (11-21)[1-100] symmetric tilt boundary of Ru (hcp), in which the guest changes", "F at the grain boundaries of Ru (hcp), in which the boundary changes", "F at the (11-21)[1-100] symmetric tilt boundary of hcp metals, in which the host changes"], "method": "Plane-wave PAW r²SCAN, at a cutoff of 570 eV, with no spin–orbit coupling, zero-point energy or entropy. The periodic cell has 160 sites and one guest for every 0.84 nm² of the boundary, 9.4 Å from its images. Its size is fixed, and its second boundary, whose atoms are held, is 12.9 Å away. The learned potential PET-MAD proposed forms at the boundary from 58 starts. r²SCAN relaxed 7 of those forms, mostly the likeliest to be lowest. The perfect crystal, in a cell of 96 sites, was searched likewise. The starts had the guest both on sites and in holes, and an atom that it replaces goes to the perfect crystal. A guest beside a vacancy wasn't tried, and a large one may lie lower there. Relaxations ran to 0.015 eV/Å, looser than the program's default, on 5 k-points with a Gaussian smearing of 0.25 eV. Each energy is a single point on 29 k-points, at a smearing of 0.15 eV, with a search for lower electronic states, extrapolated to no smearing. In those the program solves a few k-points and interpolates to the rest, which isn't its default, and the search's trials take a coarser mesh. The other cells' meshes are about as dense. The other methods are such single points on r²SCAN's lowest structures, scaled to their own volume of Ru: PBEsol (510 eV, lengths × 0.9954) and RPBE (510 eV, lengths × 1.0116). Neighbours are an element's atoms up to 1.25 times as far as its nearest. A segregation energy is a form's energy less that of the guest's lowest form in the perfect crystal, so a negative one means that the boundary binds it. Whether the guest would dissolve or precipitate isn't tested.", "known_errors": "In our tests on 14 cases in metals, twice the area moved the lowest segregation energy by 0.04 eV on average (6% of the mean size, and at most 0.20 eV), and the change in the work of separation by 0.05 eV on average (5% of the mean size, and at most 0.39 eV). Harder searches on other potentials found a form over 0.05 eV lower, in the bulk or at the boundary, in none of 40 random cases, and on the faces in 1 of 40.", "lab_check": "This sort missed its lab check, of segregation energies in metals. Differences between guests' enthalpies in one metal were off by 0.43 eV, or 139% of their measured size. The median of three of our higher-energy boundaries stood for a polycrystal. Ours is the lowest site's energy at 0 K, while a measurement is made hot, and averages over many sites.", "clean_boundary": {"method": "r²SCAN", "crystal": "hcp", "disorientation_deg": 35.21, "energy_J_m2": 0.995, "excess_volume_A": 0.05, "work_of_separation_J_m2": 6.13, "roomiest_hole_radius_A": 1.89, "roomiest_hole_radius_in_the_bulk_A": 1.89, "repeat_in_coincidence_cells": 1, "found_by": "A search of 2,897 trials on interatomic potentials, ranked by the learned PET-MAD, varied the grains' slide, the boundary's number of atoms and its repeat, at the crystal's composition. r²SCAN relaxed the lowest candidates, and this is the lowest of those that ended soundly, or the simplest that ties with it."}, "in_the_perfect_crystal": [{"form": "in place of Ru", "r²SCAN": {"site_without_the_guest": {"neighbours": "12 Ru at a mean 2.67 Å", "Voronoi_volume_A3": 13.5}, "guest_off_that_site_A": 0.73, "guest_to_neighbours_A": {"Ru": [2.14, 2.15, 2.15]}, "guest_Voronoi_volume_A3": 13.5, "largest_move_of_the_host_A": 0.06, "guest_Bader_charge_e": -0.68}}, {"form": "interstitial", "r²SCAN": {"nearest_site_of_the_clean_cell_A": 1.68, "guest_to_neighbours_A": {"Ru": [1.99, 1.99, 1.99, 2.32, 2.32, 2.32]}, "guest_Voronoi_volume_A3": 9.9, "largest_move_of_the_host_A": 0.3, "guest_Bader_charge_e": -0.73, "above_the_lowest_eV": 1.62}}], "at_the_boundary": [{"form": "in place of Ru, 0.7 Å from the plane", "such_places_per_nm2": 9.55, "r²SCAN": {"site_without_the_guest": {"neighbours": "12 Ru at a mean 2.71 Å", "Voronoi_volume_A3": 13.7}, "guest_off_that_site_A": 0.59, "guest_to_neighbours_A": {"Ru": [2.18, 2.19, 2.33, 2.65, 2.7]}, "guest_Voronoi_volume_A3": 13.5, "largest_move_of_the_host_A": 0.14, "guest_Bader_charge_e": -0.7, "segregation_energy_eV": -1.14}}, {"form": "in place of Ru, 1.3 Å from the plane (the roomiest site)", "such_places_per_nm2": 9.55, "r²SCAN": {"site_without_the_guest": {"neighbours": "12 Ru at a mean 2.70 Å", "Voronoi_volume_A3": 13.7}, "guest_off_that_site_A": 0.41, "guest_to_neighbours_A": {"Ru": [2.26, 2.26, 2.29, 2.66, 2.78, 2.83]}, "guest_Voronoi_volume_A3": 13.5, "largest_move_of_the_host_A": 0.29, "guest_Bader_charge_e": -0.71, "segregation_energy_eV": -1.08}}, {"form": "in place of Ru, on the plane", "such_places_per_nm2": 4.77, "r²SCAN": {"site_without_the_guest": {"neighbours": "12 Ru at a mean 2.70 Å", "Voronoi_volume_A3": 13.7}, "guest_off_that_site_A": 0.6, "guest_to_neighbours_A": {"Ru": [2.15, 2.17, 2.36, 2.65, 2.65]}, "guest_Voronoi_volume_A3": 13.5, "largest_move_of_the_host_A": 0.14, "guest_Bader_charge_e": -0.69, "segregation_energy_eV": -0.91}}, {"form": "in place of Ru, 2.0 Å from the plane", "such_places_per_nm2": 9.55, "r²SCAN": {"site_without_the_guest": {"neighbours": "12 Ru at a mean 2.68 Å", "Voronoi_volume_A3": 13.6}, "guest_off_that_site_A": 0.89, "guest_to_neighbours_A": {"Ru": [2.17, 2.18, 2.33, 2.47]}, "guest_Voronoi_volume_A3": 13.7, "largest_move_of_the_host_A": 0.47, "guest_Bader_charge_e": -0.7, "segregation_energy_eV": -0.68}}, {"form": "in place of Ru, 2.8 Å from the plane (the tightest site)", "such_places_per_nm2": 9.55, "r²SCAN": {"site_without_the_guest": {"neighbours": "12 Ru at a mean 2.67 Å", "Voronoi_volume_A3": 13.4}, "guest_off_that_site_A": 0.75, "guest_to_neighbours_A": {"Ru": [2.14, 2.15, 2.15]}, "guest_Voronoi_volume_A3": 13.6, "largest_move_of_the_host_A": 0.13, "guest_Bader_charge_e": -0.68, "segregation_energy_eV": -0.35}}, {"form": "in place of Ru, 3.5 Å from the plane", "such_places_per_nm2": 9.55, "r²SCAN": {"site_without_the_guest": {"neighbours": "12 Ru at a mean 2.67 Å", "Voronoi_volume_A3": 13.4}, "guest_off_that_site_A": 0.81, "guest_to_neighbours_A": {"Ru": [2.13, 2.14, 2.15]}, "guest_Voronoi_volume_A3": 13.5, "largest_move_of_the_host_A": 0.22, "guest_Bader_charge_e": -0.68, "segregation_energy_eV": -0.33}}], "lowest_form": {"segregation_energy_eV": {"r²SCAN": -1.14, "PBEsol": -1.16, "RPBE": -1.06}, "agreement": "The methods agree on the sign. In r²SCAN, PBEsol and RPBE the boundary binds the guest. They span 0.10 eV, or 9% of the largest."}, "cohesion": {"method": "The cell is parted at the weakest cut that was found for the clean boundary (others may be as weak) by 13 Å of vacuum, with a dipole correction, and relaxed. The change in the work of separation is the guest's energy on the faces less that in its lowest form at the boundary (Rice and Wang's measure), so a positive one strengthens it and a negative one embrittles it. This is ideal brittle parting, with no plasticity, and it matters only as far as the guest gathers there. r²SCAN relaxed 6 of the potential's forms on the faces.", "lab_check": "This sort passed its lab check, of the sign of a guest's effect on cohesion in metals. Most of those measurements are loose, and the size of the change is unchecked.", "doubts": ["Some of these results are doubtful; see the notes after them."], "with_the_guest_in_its_lowest_form_on_or_just_under_either_face": {"form": "added, 1.4 Å beyond the outermost plane of a face", "r²SCAN": {"guest_to_neighbours_A": {"Ru": [2.05, 2.15]}, "largest_move_of_the_host_A": 0.06, "guest_Bader_charge_e": -0.67, "change_in_work_function_eV": 0.29, "segregation_energy_eV": -5.65}, "change_in_work_of_separation_eV_per_guest": {"r²SCAN": -4.51, "PBEsol": -4.75, "RPBE": -4.54}, "at_this_coverage": {"r²SCAN": {"J_m2": -0.86, "percent_of_the_clean_work": -14.1}}, "agreement": "The methods agree on the sign. In r²SCAN, PBEsol and RPBE it lowers the work of separation of the boundary. They span 0.24 eV, or 5% of the largest."}, "with_the_guest_left_where_that_cut_finds_it": {"form": "1.3 Å beyond the outermost plane of a face, with one Ru site left empty 3.7 Å away", "r²SCAN": {"site_without_the_guest": {"neighbours": "6 Ru at a mean 2.59 Å"}, "guest_off_that_site_A": 3.72, "guest_to_neighbours_A": {"Ru": [2.06, 2.15]}, "largest_move_of_the_host_A": 0.08, "guest_Bader_charge_e": -0.68, "change_in_work_function_eV": 0.4, "segregation_energy_eV": -5.53}, "change_in_work_of_separation_eV_per_guest": {"r²SCAN": -4.39, "PBEsol": -4.58, "RPBE": -4.39}, "at_this_coverage": {"r²SCAN": {"J_m2": -0.84, "percent_of_the_clean_work": -13.7}}, "agreement": "The methods agree on the sign. In r²SCAN, PBEsol and RPBE it lowers the work of this parting, which isn't the easiest. They span 0.19 eV, or 4% of the largest."}, "notes_on_the_results": {"doubts": ["In r²SCAN, on the faces, the cell without the guest is magnetic, which may be an artefact."]}}, "structure": {"about": "The lowest form at the boundary, relaxed in r²SCAN, in Å, from the guest outwards. The boundary is normal to z.", "cell": [[9.367, 0.0, 0.0], [-4.684, 8.943, 0.0], [0.0, 0.0, 25.881]], "atoms": "F 0.00 0.00 0.00; Ru -0.82 -1.90 -0.69; Ru 1.46 -1.52 0.58; Ru -1.88 0.59 1.24; Ru 0.46 0.16 2.60; Ru 0.01 -0.29 -2.69; Ru -2.37 0.10 -1.42; Ru 2.44 0.12 -1.36; Ru -1.07 -1.86 1.98; Ru -0.79 2.16 -1.97; Ru 1.53 2.52 -0.70; Ru -0.91 2.93 0.60; Ru 2.78 0.59 1.37; Ru 1.56 -2.30 -2.00; Ru 1.28 2.61 1.93; Ru -3.20 -1.57 0.56; Ru 1.58 1.73 -3.27; Ru -1.05 2.20 3.20; Ru -3.10 2.55 -0.72; Ru 0.39 -3.90 1.33; Ru 1.29 -2.28 3.22; Ru -1.88 -0.24 3.86; Ru -0.76 -2.74 -3.28; Ru -3.13 -2.32 -2.01; Ru 3.92 -1.91 -0.71; Ru 3.58 -1.86 1.96; Ru -2.25 -3.94 -0.13; Ru 0.07 -4.34 -1.32; Ru 2.44 -3.89 -0.11; Ru -2.32 -0.70 -3.94; Ru 2.37 -0.70 -3.94; Ru -4.62 0.55 -0.13; Ru -3.39 2.60 1.93; Ru 2.81 -0.24 3.87; Ru -0.76 1.34 -4.59; Ru -3.11 1.75 -3.30; Ru -4.20 0.15 2.52; Ru 1.25 1.79 4.50; Ru 0.47 -0.65 5.12; Ru -3.39 -2.27 3.22; Ru 0.02 -1.10 -5.19; Ru -1.10 -2.70 4.50; Ru -1.92 -4.32 2.56; Ru 4.71 -0.28 -2.62; Ru 0.02 3.76 -3.92; Ru 2.36 4.16 -2.62; Ru -2.31 4.19 -2.63; Ru 2.77 -4.33 2.55; Ru 0.46 4.24 3.85; Ru 1.59 -3.14 -4.58; Ru 3.93 -2.74 -3.27; Ru -3.43 1.78 4.49; Ru -1.09 1.37 5.79; Ru 1.59 0.93 -5.86; Ru 3.93 1.34 -4.58; Ru -5.46 2.18 -2.00; Ru -5.61 2.90 0.62; Ru 3.59 -2.69 4.50; Ru 5.07 -3.86 1.34; Ru 4.75 -4.39 -1.32; Ru -2.31 3.36 -5.23; Ru 2.37 3.36 -5.22; Ru -1.88 3.80 5.14; Ru -4.21 -0.66 5.14; Ru 1.25 -3.11 5.79; Ru -3.10 0.92 -5.87; Ru -1.88 -1.08 6.44; Ru -0.76 -3.54 -5.86; Ru -5.74 2.20 3.22; Ru 3.59 1.36 5.80; Ru -2.31 -1.51 -6.50; Ru 2.37 -1.51 -6.50; Ru -4.22 4.23 3.85; Ru 2.81 -1.08 6.44; Ru 4.71 -1.11 -5.23; Ru 0.03 2.96 -6.50; Ru -4.66 3.77 -3.93; Ru -0.75 0.52 -7.14; Ru 1.25 0.95 7.08; Ru 0.46 3.39 6.44; Ru 0.46 -1.49 7.72; Ru 3.93 -3.54 -5.86; Ru -3.43 0.95 7.08; Ru -1.09 -3.52 7.08; Ru 0.03 -1.92 -7.80; Ru 3.93 0.52 -7.14; Ru 1.59 -3.95 -7.14; Ru 6.27 -3.16 -4.58; Ru -4.22 3.39 6.44; Ru -1.10 0.54 8.36; Ru -1.88 2.99 7.71; Ru -2.31 2.56 -7.79; Ru -4.65 2.97 -6.50; Ru 2.37 2.56 -7.79; Ru 1.60 0.11 -8.44; Ru 3.59 -3.52 7.08; Ru 2.80 2.99 7.71; Ru 5.93 -3.11 5.79; Ru -3.09 0.12 -8.45; Ru 3.58 0.55 8.36; Ru -6.56 3.80 5.15; Ru 4.72 -1.92 -7.79; Ru 1.24 -3.93 8.36; Ru 0.04 2.14 -9.08; Ru 0.46 2.57 9.01; Ru 5.14 -1.48 7.71; Ru -1.88 -1.90 9.01; Ru -0.75 -4.36 -8.45; Ru 2.80 -1.90 9.01; Ru -2.30 -2.34 -9.08; Ru 2.38 -2.33 -9.08; Ru 1.24 0.13 9.66; Ru -0.77 -0.31 -9.72; Ru -3.45 0.13 9.66; Ru -4.22 2.57 9.01; Ru 3.94 -4.35 -8.45; Ru 6.28 -3.95 -7.14; Ru -4.64 2.14 -9.08; Ru 3.91 -0.31 -9.72; Ru 0.45 -2.32 10.30; Ru -1.11 -4.34 9.66; Ru -1.89 2.15 10.30; Ru 1.57 4.16 -9.72; Ru 0.08 -2.72 -10.39; Ru -2.26 1.75 -10.39; Ru 2.43 1.75 -10.39; Ru 2.79 2.15 10.30; Ru 5.93 -3.93 8.36; Ru -1.08 -0.30 10.94; Ru -3.11 4.16 -9.72; Ru 1.58 -0.71 -11.00; Ru 3.58 -4.34 9.66; Ru -3.11 -0.71 -11.00; Ru 3.61 -0.30 10.94; Ru -0.77 3.76 -11.00; Ru 0.11 1.32 -11.61; Ru 5.13 -2.32 10.30; Ru 0.41 1.75 11.60; Ru 4.77 -2.72 -10.39; Ru 1.26 4.17 10.94; Ru -1.93 -2.72 11.60; Ru -3.42 4.17 10.94; Ru 2.75 -2.72 11.60; Ru -2.23 -3.15 -11.61; Ru 2.45 -3.15 -11.61; Ru 1.26 -0.71 12.21; Ru -0.92 -1.01 -12.33; Ru -4.27 1.75 11.60; Ru -4.57 1.32 -11.61; Ru -3.42 -0.71 12.21; Ru -1.08 3.76 12.21; Ru -5.45 3.76 -11.00; Ru 1.42 3.46 -12.33; Ru 3.76 -1.01 -12.33; Ru -1.96 1.32 12.82; Ru 2.73 1.32 12.82; Ru 0.38 -3.15 12.82; Ru -3.27 3.46 -12.33; Ru -5.77 3.76 12.21; Ru 5.07 -3.15 12.82"}, "run_times": ["relaxations with the learned potential PET-MAD, which propose the guest's sites, 3 runs (96 to 160 atoms): 73 to 541 s each on 16 vCPUs (AMD EPYC).", "r²SCAN relaxation, 6 runs (96 to 97 atoms): 98 to 581 s each on 8 vCPUs (AMD EPYC).", "r²SCAN single point, with a search for lower electronic states, in the DFT code, 13 runs (96 to 161 atoms): 32 to 350 s each on one H200.", "PBEsol stresses of the perfect crystal, for its lattice, in the DFT code (2 atoms): 13 s on 16 vCPUs (AMD EPYC).", "PBEsol single point, with a search for lower electronic states, in the DFT code, 2 runs (96 atoms): 569 to 677 s each on 8 vCPUs (AMD EPYC).", "RPBE stresses of the perfect crystal, for its lattice, in the DFT code (2 atoms): 13 s on 16 vCPUs (AMD EPYC).", "RPBE single point, with a search for lower electronic states, in the DFT code, 2 runs (96 atoms): 547 to 587 s each on 8 vCPUs (AMD EPYC).", "r²SCAN relaxation, 16 runs (160 to 161 atoms): 13 to 112 s each on one H200.", "r²SCAN relaxation, 6 runs (160 atoms): 16 to 117 s each on one H100.", "r²SCAN single point, with a search for lower electronic states, in the DFT code, 3 runs (160 atoms): 73 to 74 s each on one H100.", "PBEsol single point, with a search for lower electronic states, in the DFT code (160 atoms): 34 s on one H100.", "PBEsol single point, with a search for lower electronic states, in the DFT code, 4 runs (160 to 161 atoms): 31 to 59 s each on one H200.", "RPBE single point, with a search for lower electronic states, in the DFT code, 5 runs (160 to 161 atoms): 35 to 86 s each on one H200."]}